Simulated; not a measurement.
{"material": "Pm-3m LaMg(100) on Pnma Sb₂Se₃(100)", "family": "metals on semiconductors and insulators", "design": {"substrate": "Sb2Se3", "film": "LaMg", "fit": 1}, "method": "Our DFT code. r²SCAN+rVV10 with PAW at 480 eV and a dipole correction, on two stoichiometric slabs that meet at one interface, in vacuum. A metal's slab is about 12 Å thick, and another's about 18 to 22 Å, or less in the densest crystals. The learned potential PET-MAD, with D3, thins the strained film, relaxes each slab's far face, and searches the placings of a few stored endings. It moves a magnetic metal, and some other magnets, only as a whole, and those thin as a usual metal does. For up to three pairs of endings, DFT then relaxes up to 6 Å on each side of the interface, with the rest of the film rigid, and the same atoms of each slab alone. The values are those of the pair with the highest work of separation less the cost of its two cuts, which is the potential's less what the bare slabs gain in DFT. Band edges are the unstrained bulk crystals' in HSE06, plus spin–orbit shifts from r²SCAN in VASP where an element is as heavy as Cu (in a magnet, only with Se, Br, Te or I). They are lined up by the atoms' potentials in each slab's middle, and followed to the interface along any field there. Where a metal's carriers enter r²SCAN's own bands, they are read just behind the relaxed atoms. The crystals were relaxed once beforehand in VASP's r²SCAN+rVV10, and PET-MAD ranked their faces.", "check_against_measurements": {"summary": "The barriers were compared with published measurements on 249 pairs, whatever face was measured and with a pair's two barriers related by its measured gap, and were 0.45 eV off for electrons and 0.53 for holes (root mean square), with the largest misses on wide gaps. Their differences between two substrates under one metal beat predicting none, though for electrons only narrowly without the gaps of over 5 eV, but those between two metals on one substrate didn't: they were 0.44 eV off against 0.38, though 70% of those measured at 0.2 eV or more had the right sign. The works were compared with those of 62 pairs, mostly from liquid drops on ceramics or glass and then raised by 28% (the median by which the solid metals' calculated surface energies exceed their liquids' measured surface tensions), and were 0.76 J/m² too high on average, most of all on nitrides, SiC and diamond, and their differences were worse than predicting none (1.04 against 0.54 J/m²). The dipole is unchecked. Where two metals' barriers were calculated to differ by 0.65 eV or more, the measured difference was typically a third of that, so a ranking of metals is the calculation's, and may not hold in real contacts. The 25 electron barriers that were calculated at 0.6 eV or less, with 1.5 eV or more for holes, were 0.5 eV too low on average. About a fifth of the library was added after this comparison: most of its magnets, ordered alloys and semimetals, every crystal of over 24 atoms, and those with Pr, Nd or a noble gas. Eleven electron barriers with those metals, seven of them Cr's, were then 0.77 eV off, or 0.43 without Cr on BN, which was 2.2 eV too low. Three more were stopped unfinished.", "properties": {"electron barrier": {"bar": "missed, with an error in a change of substrate of 0.63 eV, against a bar of 0.40 and 1.31 for predicting no change", "least_change_taken_as_resolved": "0.65 eV"}, "hole barrier": {"bar": "missed, with an error in a change of substrate of 0.80 eV, against a bar of 0.40 and 1.71 for predicting no change", "least_change_taken_as_resolved": "0.8 eV"}}, "failed": {"a barrier's change between two metals on one substrate": "an error of 0.44 eV, against a bar of 0.40 and 0.38 for predicting no change", "work of separation": "an error in a change of 1.04 J/m², against a bar of 0.45 and 0.54 for predicting no change"}}, "known_limit": "Against measurements of liquid metals on crystals with a gap, this method's works of separation did worse than predicting no change. They are those of ideal, clean faces, and can be many times the measured ones, above all on diamond, SiC and nitrides.", "no_result": "In the learned potential PET-MAD the two crystals' atoms mix at once, so the search found no abrupt interface.", "run_times": ["HSE06 band edges of a bulk crystal in our DFT code (20 atoms): 43 s on 16 vCPUs (AMD EPYC).", "r²SCAN+rVV10 potentials and edges of a bulk crystal in our DFT code (20 atoms): 27 s on 16 vCPUs (AMD EPYC)."]}